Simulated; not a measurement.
{"material": "P-3m1 SrMg₂Sb₂(0001) on P4₂/mnm NiF₂(101)", "family": "junctions of semiconductors and insulators", "design": {"substrate": "NiF2", "film": "SrMg2Sb2", "fit": 1}, "method": "One abrupt interface between two stoichiometric slabs in vacuum, at 0 K, with the film strained to the substrate. Indices are on the axes of each space group's standard setting. Each crystal was relaxed beforehand in r²SCAN+rVV10 in VASP. The learned potential PET-MAD ranked its faces and endings, and with D3 chose the arrangement, and but for magnetic metals and some other magnets set the film's thinning and inner displacements and each slab's far face, which DFT holds as they are. r²SCAN+rVV10 in our DFT code (PAW, 480 eV, dipole correction) relaxed up to 6 Å on each side of the interface, and the same atoms of each slab alone, for up to three pairs of endings. The values are those of the pair with the highest work of separation less the cost of its two cuts, which is the potential's less what the bare slabs gain in DFT. Band edges are those of the unstrained bulk crystals in HSE06, plus any spin–orbit shift from r²SCAN in VASP, lined up by the atoms' potentials in each slab's middle, and followed to the interface along any field there.", "check_against_measurements": {"summary": "The valence offsets were compared with published measurements on 103 pairs, whatever face was measured, and the conduction offsets on 40, many of them derived from measured gaps. They were 0.91 and 0.93 eV off (root mean square). Half of the valence offsets were within 0.38 eV, but 19 missed by over 1 eV, and the worst by 3.9 eV. Sorted afterwards, those with a face that is said to be made neutral by a partly filled plane, or with a warning of a field, did no better than predicting no change, and those with a gap of over 6 eV were about 1.2 eV off. The work and the dipole are unchecked. About a fifth of the library was added after this comparison: most of its magnets, ordered alloys and semimetals, every crystal of over 24 atoms, and those with Pr, Nd or a noble gas.", "properties": {"valence offset": {"bar": "missed, with a mean error in a change of 0.92 eV, against a bar of 0.35 and 1.76 for predicting no change", "least_change_taken_as_resolved": "0.95 eV"}, "conduction offset": {"bar": "missed, with a mean error in a change of 0.70 eV, against a bar of 0.35 and 1.42 for predicting no change", "least_change_taken_as_resolved": "0.95 eV"}}}, "warnings": ["HSE06 can miss a magnet's gap by over 1 eV. It makes those of iron(III)'s and chromium(III)'s oxides too wide, and those of manganese(II)'s compounds too narrow.", "Nothing tests how far the two crystals would react in time, or whether this interface could be grown. Other faces, endings or oxygen contents can give very different values."], "substrate": {"formula": "NiF2", "space_group": "P4_2/mnm", "lattice_lengths_A": [4.618, 4.618, 3.058], "face": "(101)", "cells_in_the_ending": 1, "outer_planes_before_relaxing": "F₂, Ni₂ at 0.8 Å, F₂ at 1.5 Å, F₂ at 2.5 Å", "on_the_relaxed_bare_face": "each element's outermost atom lies at a depth of 0.0 Å for F and 0.8 Å for Ni", "space_group_note": "The group is that without the spins. The cell was relaxed in a magnetic order of lower symmetry.", "hse06_gap_eV": 5.99, "r2scan_rvv10_gap_without_spin_orbit_coupling_eV": 3.04, "spin_orbit_coupling_included": false, "bare_ionisation_energy_eV": 8.83, "bare_electron_affinity_eV": 2.84}, "film": {"formula": "SrMg2Sb2", "space_group": "P-3m1", "lattice_lengths_A": [4.714, 4.714, 7.824], "face": "(0001)", "cells_in_the_ending": 1, "outer_planes_before_relaxing": "Mg, Sb at 0.9 Å, Sr at 2.9 Å", "on_the_relaxed_bare_face": "each element's outermost atom lies at a depth of 0.0 Å for Mg, 0.6 Å for Sb and 2.7 Å for Sr", "note": "The lattice lengths are the unstrained crystal's, and the bare levels the strained film's.", "hse06_gap_eV": 1.29, "r2scan_rvv10_gap_without_spin_orbit_coupling_eV": 1.3, "spin_orbit_coupling_included": true, "bare_ionisation_energy_eV": 4.05, "bare_electron_affinity_eV": 2.76}, "fit": "4 cells of SrMg₂Sb₂(0001) on 3 of NiF₂(101), with [11-20] along [010], in 76.7 Å² and 204 atoms; the film is strained by +1.8% and −2.0% in the plane and +0.2% along its normal", "values": {"valence_offset_eV": 3.69, "conduction_offset_eV": -1.0, "work_of_separation_J_per_m2": 0.95, "shortest_distance_across_A": 1.95, "interface_dipole_eV": -1.08, "alignment": "straddling (type I), with the lower conduction edge in SrMg₂Sb₂ and the higher valence edge in SrMg₂Sb₂"}, "standard_errors": {}, "definitions": {"valence_offset_eV": "The film's valence edge less the substrate's.", "conduction_offset_eV": "The film's conduction edge less the substrate's.", "work_of_separation_J_per_m2": "The energy to part the interface into two relaxed slabs, with the film still strained.", "shortest_distance_across_A": "The shortest distance between an atom of the substrate and one of the film.", "interface_dipole_eV": "How far joining raises the film's levels against the substrate's, from where a common vacuum level puts them."}, "search": ["the learned potential PET-MAD, with D3's dispersion, relaxed 32 placings, and has a work of separation of 0.65 J/m² for this one", "NiF₂ ends, before relaxing and in one cell of its face, in F₂, Ni₂ at 0.8 Å, F₂ at 1.5 Å, F₂ at 2.5 Å", "SrMg₂Sb₂ ends, before relaxing and in one cell of its face, in Mg, Sb at 0.9 Å, Sr at 2.9 Å", "the potential has no spin, and was given Mg in place of Ni"], "other_endings": [], "bonding": "shortest distance across 1.95 Å (Mg–F, the film's atom first); contacts within 1.17 times their covalent radii and 0.7 Å of both atoms' shortest: Mg–F 6.5 per nm² at 1.95–2.07 Å, Sb–Ni 1.3 per nm² at 3.00 Å", "magnetism": ["bulk NiF₂ is antiferromagnetic, with 1.7 µB on Ni, which came lowest from 7 collinear starts in VASP's r²SCAN before it was relaxed, by 14 meV for each magnetic atom; longer and non-collinear orders weren't tried, and the real crystal's may differ", "in our DFT code's spheres, which differ from VASP's, its magnetic atoms nearest the interface have 1.6 µB on Ni, against 1.7 µB on Ni at the bare face; inside the slab they have 1.7 µB on Ni", "NiF₂'s cells are counted as magnetic ones, and its slab's moments needn't cancel", "with spins started as in the bulk, the joined cell has 0.0 µB, and its parts 0.0"], "moments_of_the_structures_atoms_bohr_magnetons": [-0.0, 0.0, 1.65, -1.65, -0.03, 0.03, -0.05, 0.05, 1.69, -1.69, -0.04, 0.04, -0.04, 0.04, 1.7, -1.7, -0.04, 0.04, -0.04, 0.04, 1.7, -1.7, -0.04, 0.04, -0.04, 0.04, 1.7, -1.7, -0.04, 0.04, -0.03, 0.04, 1.7, -1.7, -0.04, 0.04, -0.03, 0.03, 1.7, -1.7, -0.05, 0.03, -0.03, 0.03, 1.6, -1.63, 0.0, 0.0, -0.0, 0.0, 1.65, -1.65, -0.03, 0.03, -0.05, 0.05, 1.69, -1.69, -0.04, 0.04, -0.04, 0.04, 1.7, -1.7, -0.04, 0.04, -0.04, 0.04, 1.7, -1.7, -0.04, 0.04, -0.04, 0.04, 1.7, -1.7, -0.04, 0.03, -0.04, 0.04, 1.69, -1.7, -0.04, 0.04, -0.04, 0.04, 1.69, -1.69, -0.04, 0.04, -0.04, 0.04, 1.61, -1.57, -0.0, -0.0, -0.0, 0.0, 1.65, -1.65, -0.03, 0.03, -0.05, 0.05, 1.69, -1.69, -0.04, 0.04, -0.04, 0.04, 1.7, -1.7, -0.04, 0.04, -0.04, 0.04, 1.7, -1.7, -0.04, 0.04, -0.04, 0.04, 1.7, -1.7, -0.04, 0.04, -0.04, 0.04, 1.7, -1.7, -0.04, 0.04, -0.04, 0.03, 1.7, -1.7, -0.03, 0.04, -0.03, 0.03, 1.59, -1.61, 0.0, 0.0, -0.0, 0.0, -0.0, -0.0, -0.0, -0.0, -0.0, -0.0, 0.0, 0.0, 0.0, 0.0, 0.01, 0.05, -0.0, 0.0, 0.0, 0.0, 0.0, -0.0, 0.0, -0.0, -0.0, -0.0, -0.0, -0.0, -0.01, -0.0, -0.04, -0.0, 0.0, 0.0, 0.0, 0.0, 0.0, 0.0, 0.0, 0.0, -0.0, 0.0, -0.0, 0.0, -0.01, -0.02, 0.0, -0.0, -0.0, 0.0, 0.0, 0.0, -0.0, 0.0, 0.0, 0.0, 0.0, 0.0, 0.01, 0.0, 0.03, -0.0], "structure": {"cell_A": [[4.618, 0.0, 0.0], [0.0, 16.617, 0.0], [0.0, 0.0, 56.0]], "symbols": "F F Ni Ni F F F F Ni Ni F F F F Ni Ni F F F F Ni Ni F F F F Ni Ni F F F F Ni Ni F F F F Ni Ni F F F F Ni Ni F F F F Ni Ni F F F F Ni Ni F F F F Ni Ni F F F F Ni Ni F F F F Ni Ni F F F F Ni Ni F F F F Ni Ni F F F F Ni Ni F F F F Ni Ni F F F F Ni Ni F F F F Ni Ni F F F F Ni Ni F F F F Ni Ni F F F F Ni Ni F F F F Ni Ni F F F F Ni Ni F F Mg Sb Sr Sb Mg Mg Sb Sr Sb Mg Mg Sb Sr Sb Mg Mg Sb Sr Sb Mg Mg Sb Sr Sb Mg Mg Sb Sr Sb Mg Mg Sb Sr Sb Mg Mg Sb Sr Sb Mg Mg Sb Sr Sb Mg Mg Sb Sr Sb Mg Mg Sb Sr Sb Mg Mg Sb Sr Sb Mg", "substrate_atoms": 144, "positions_from_the_learned_potential_A": [[1.37, 5.07, 6.86], [0.94, 2.3, 6.86], [0.13, 0.77, 7.64], [2.18, 3.54, 7.64], [3.22, 1.9, 8.3], [3.71, 4.67, 8.3], [1.39, 3.4, 9.42], [0.92, 0.63, 9.42], [4.59, 4.57, 10.12], [2.33, 1.8, 10.12], [3.22, 0.2, 10.89], [3.71, 2.97, 10.89], [1.4, 1.74, 11.88], [0.91, 4.5, 11.88], [4.62, 2.9, 12.66], [2.31, 0.13, 12.66], [3.22, 4.07, 13.43], [3.71, 1.3, 13.43], [1.4, 0.05, 14.43], [0.91, 2.82, 14.43], [4.62, 1.21, 15.21], [2.31, 3.98, 15.21], [3.22, 2.38, 15.98], [3.71, 5.15, 15.98], [1.4, 3.9, 16.98], [0.91, 1.13, 16.98], [0.0, 5.06, 17.76], [2.31, 2.29, 17.76], [3.22, 0.69, 18.53], [3.71, 3.46, 18.53], [1.4, 2.21, 19.53], [0.91, 4.98, 19.53], [0.0, 3.38, 20.3], [2.31, 0.61, 20.3], [3.22, 4.54, 21.1], [3.71, 1.78, 21.09], [1.43, 0.54, 22.14], [0.88, 3.31, 22.13], [4.61, 1.68, 22.83], [2.3, 4.45, 22.83], [3.19, 2.86, 23.6], [3.72, 0.1, 23.64], [1.48, 4.45, 24.75], [0.8, 1.73, 24.7], [4.59, 0.07, 25.43], [2.36, 2.75, 25.36], [2.96, 1.08, 26.07], [3.89, 3.85, 26.14], [1.37, 10.61, 6.86], [0.94, 7.84, 6.86], [0.13, 6.31, 7.64], [2.18, 9.08, 7.64], [3.22, 7.44, 8.3], [3.71, 10.21, 8.3], [1.39, 8.94, 9.42], [0.92, 6.17, 9.42], [4.59, 10.11, 10.12], [2.33, 7.34, 10.12], [3.22, 5.74, 10.89], [3.71, 8.51, 10.89], [1.4, 7.27, 11.88], [0.91, 10.04, 11.88], [4.62, 8.44, 12.66], [2.31, 5.67, 12.66], [3.22, 9.61, 13.43], [3.71, 6.84, 13.43], [1.4, 5.59, 14.43], [0.91, 8.36, 14.43], [4.62, 6.75, 15.21], [2.31, 9.52, 15.21], [3.22, 7.92, 15.98], [3.71, 10.69, 15.98], [1.4, 9.44, 16.98], [0.91, 6.67, 16.98], [4.62, 10.6, 17.76], [2.31, 7.83, 17.76], [3.22, 6.23, 18.53], [3.71, 9.0, 18.53], [1.4, 7.75, 19.53], [0.91, 10.52, 19.53], [4.62, 8.91, 20.3], [2.31, 6.15, 20.3], [3.23, 10.09, 21.04], [3.72, 7.29, 21.05], [1.42, 6.06, 22.11], [0.91, 8.81, 22.05], [0.0, 7.2, 22.78], [2.3, 10.01, 22.74], [3.2, 8.37, 23.44], [3.69, 5.62, 23.62], [1.32, 9.82, 24.45], [0.84, 7.14, 24.66], [4.53, 5.55, 25.38], [2.32, 8.29, 25.14], [3.17, 6.86, 26.16], [3.48, 9.57, 25.84], [1.37, 16.15, 6.86], [0.94, 13.38, 6.86], [0.13, 11.85, 7.64], [2.18, 14.62, 7.64], [3.22, 12.98, 8.3], [3.71, 15.75, 8.3], [1.39, 14.48, 9.42], [0.92, 11.71, 9.42], [4.59, 15.65, 10.12], [2.33, 12.88, 10.12], [3.22, 11.28, 10.89], [3.71, 14.05, 10.89], [1.4, 12.81, 11.88], [0.91, 15.58, 11.88], [4.62, 13.98, 12.66], [2.31, 11.21, 12.66], [3.22, 15.14, 13.43], [3.71, 12.38, 13.43], [1.4, 11.13, 14.43], [0.91, 13.89, 14.43], [4.62, 12.29, 15.21], [2.31, 15.06, 15.21], [3.22, 13.46, 15.98], [3.71, 16.23, 15.98], [1.4, 14.98, 16.98], [0.91, 12.21, 16.98], [4.62, 16.14, 17.76], [2.31, 13.37, 17.76], [3.22, 11.77, 18.53], [3.71, 14.54, 18.53], [1.4, 13.29, 19.53], [0.91, 16.06, 19.53], [4.62, 14.45, 20.3], [2.31, 11.68, 20.3], [3.23, 15.63, 21.13], [3.69, 12.88, 21.12], [1.37, 11.6, 22.06], [0.93, 14.39, 22.12], [0.03, 12.81, 22.85], [2.32, 15.53, 22.91], [3.28, 13.96, 23.73], [3.66, 11.22, 23.51], [1.37, 15.43, 24.78], [1.08, 12.56, 24.64], [4.58, 10.93, 25.18], [2.42, 13.75, 25.54], [3.7, 12.28, 26.2], [3.57, 15.22, 26.23], [0.01, 0.95, 49.14], [2.32, 16.15, 48.59], [2.32, 2.31, 46.47], [0.01, 0.92, 44.48], [2.33, 16.12, 43.58], [0.01, 0.94, 41.58], [2.32, 16.14, 40.68], [2.32, 2.3, 38.66], [0.01, 0.92, 36.64], [2.33, 16.12, 35.74], [0.01, 0.94, 33.74], [2.32, 16.14, 32.84], [2.39, 2.24, 30.82], [0.31, 0.87, 28.71], [2.66, 16.22, 27.75], [2.32, 13.42, 49.14], [0.01, 12.0, 48.59], [0.02, 14.78, 46.47], [2.32, 13.38, 44.48], [0.02, 11.97, 43.58], [2.32, 13.4, 41.58], [0.02, 11.99, 40.68], [0.02, 14.76, 38.66], [2.32, 13.38, 36.64], [0.02, 11.97, 35.74], [2.32, 13.4, 33.74], [0.02, 11.99, 32.84], [4.54, 14.81, 30.77], [2.05, 13.49, 28.76], [4.34, 12.06, 28.12], [0.01, 9.26, 49.14], [2.32, 7.84, 48.59], [2.32, 10.62, 46.47], [0.01, 9.23, 44.48], [2.33, 7.81, 43.58], [0.01, 9.25, 41.58], [2.32, 7.84, 40.68], [2.32, 10.61, 38.66], [0.01, 9.23, 36.64], [2.33, 7.81, 35.74], [0.01, 9.25, 33.74], [2.32, 7.84, 32.84], [2.38, 10.59, 30.76], [0.31, 9.18, 28.7], [2.69, 7.61, 28.11], [2.32, 5.11, 49.14], [0.01, 3.69, 48.59], [0.02, 6.47, 46.47], [2.32, 5.07, 44.48], [0.02, 3.66, 43.58], [2.32, 5.09, 41.58], [0.02, 3.68, 40.68], [0.02, 6.45, 38.66], [2.32, 5.07, 36.64], [0.02, 3.66, 35.74], [2.32, 5.09, 33.74], [0.02, 3.68, 32.84], [0.01, 6.44, 30.84], [2.13, 4.96, 28.91], [4.42, 3.58, 28.11]], "relaxed_positions_A": [[1.37, 5.07, 6.86], [0.94, 2.3, 6.86], [0.13, 0.77, 7.64], [2.18, 3.54, 7.64], [3.22, 1.9, 8.3], [3.71, 4.67, 8.3], [1.39, 3.4, 9.42], [0.92, 0.63, 9.42], [4.59, 4.57, 10.12], [2.33, 1.8, 10.12], [3.22, 0.2, 10.89], [3.71, 2.97, 10.89], [1.4, 1.74, 11.88], [0.91, 4.5, 11.88], [4.62, 2.9, 12.66], [2.31, 0.13, 12.66], [3.22, 4.07, 13.43], [3.71, 1.3, 13.43], [1.4, 0.05, 14.43], [0.91, 2.82, 14.43], [4.62, 1.21, 15.21], [2.31, 3.98, 15.21], [3.22, 2.38, 15.98], [3.71, 5.15, 15.98], [1.4, 3.9, 16.98], [0.91, 1.13, 16.98], [0.0, 5.06, 17.76], [2.31, 2.29, 17.76], [3.22, 0.69, 18.53], [3.71, 3.46, 18.53], [1.4, 2.21, 19.53], [0.91, 4.98, 19.53], [0.0, 3.38, 20.3], [2.31, 0.61, 20.3], [3.2, 4.52, 21.08], [3.74, 1.75, 21.07], [1.44, 0.54, 22.14], [0.87, 3.31, 22.11], [4.61, 1.67, 22.87], [2.3, 4.45, 22.87], [3.15, 2.8, 23.61], [3.77, 0.06, 23.67], [1.48, 4.44, 24.73], [0.79, 1.74, 24.72], [4.62, 0.11, 25.56], [2.3, 2.77, 25.41], [2.92, 1.05, 26.08], [3.89, 3.8, 26.1], [1.37, 10.61, 6.86], [0.94, 7.84, 6.86], [0.13, 6.31, 7.64], [2.18, 9.08, 7.64], [3.22, 7.44, 8.3], [3.71, 10.21, 8.3], [1.39, 8.94, 9.42], [0.92, 6.17, 9.42], [4.59, 10.11, 10.12], [2.33, 7.34, 10.12], [3.22, 5.74, 10.89], [3.71, 8.51, 10.89], [1.4, 7.27, 11.88], [0.91, 10.04, 11.88], [4.62, 8.44, 12.66], [2.31, 5.67, 12.66], [3.22, 9.61, 13.43], [3.71, 6.84, 13.43], [1.4, 5.59, 14.43], [0.91, 8.36, 14.43], [4.62, 6.75, 15.21], [2.31, 9.52, 15.21], [3.22, 7.92, 15.98], [3.71, 10.69, 15.98], [1.4, 9.44, 16.98], [0.91, 6.67, 16.98], [4.62, 10.6, 17.76], [2.31, 7.83, 17.76], [3.22, 6.23, 18.53], [3.71, 9.0, 18.53], [1.4, 7.75, 19.53], [0.91, 10.52, 19.53], [4.62, 8.91, 20.3], [2.31, 6.15, 20.3], [3.23, 10.09, 21.04], [3.72, 7.29, 21.05], [1.42, 6.06, 22.1], [0.92, 8.79, 22.04], [-0.01, 7.2, 22.83], [2.3, 10.0, 22.78], [3.17, 8.35, 23.51], [3.72, 5.58, 23.64], [1.23, 9.79, 24.41], [0.86, 7.09, 24.64], [4.61, 5.54, 25.45], [2.18, 8.33, 25.27], [3.23, 6.86, 26.14], [3.41, 9.59, 25.93], [1.37, 16.15, 6.86], [0.94, 13.38, 6.86], [0.13, 11.85, 7.64], [2.18, 14.62, 7.64], [3.22, 12.98, 8.3], [3.71, 15.75, 8.3], [1.39, 14.48, 9.42], [0.92, 11.71, 9.42], [4.59, 15.65, 10.12], [2.33, 12.88, 10.12], [3.22, 11.28, 10.89], [3.71, 14.05, 10.89], [1.4, 12.81, 11.88], [0.91, 15.58, 11.88], [4.62, 13.98, 12.66], [2.31, 11.21, 12.66], [3.22, 15.14, 13.43], [3.71, 12.38, 13.43], [1.4, 11.13, 14.43], [0.91, 13.89, 14.43], [4.62, 12.29, 15.21], [2.31, 15.06, 15.21], [3.22, 13.46, 15.98], [3.71, 16.23, 15.98], [1.4, 14.98, 16.98], [0.91, 12.21, 16.98], [4.62, 16.14, 17.76], [2.31, 13.37, 17.76], [3.22, 11.77, 18.53], [3.71, 14.54, 18.53], [1.4, 13.29, 19.53], [0.91, 16.06, 19.53], [4.62, 14.45, 20.3], [2.31, 11.68, 20.3], [3.21, 15.62, 21.12], [3.7, 12.87, 21.11], [1.37, 11.61, 22.06], [0.93, 14.4, 22.13], [0.02, 12.81, 22.91], [2.33, 15.53, 22.97], [3.25, 13.95, 23.76], [3.66, 11.21, 23.57], [1.42, 15.48, 24.85], [1.05, 12.58, 24.68], [4.62, 10.95, 25.3], [2.35, 13.79, 25.64], [3.58, 12.29, 26.19], [3.64, 15.18, 26.28], [0.01, 1.0, 49.02], [2.32, 16.2, 48.47], [2.32, 2.36, 46.35], [0.01, 0.97, 44.36], [2.32, 16.17, 43.46], [0.01, 0.99, 41.46], [2.32, 16.19, 40.56], [2.32, 2.35, 38.54], [0.01, 0.97, 36.52], [2.32, 16.17, 35.62], [0.01, 0.99, 33.62], [2.32, 16.19, 32.72], [2.37, 2.27, 30.7], [0.27, 0.89, 28.57], [2.58, 16.26, 27.56], [2.32, 13.47, 49.02], [0.01, 12.05, 48.47], [0.01, 14.83, 46.35], [2.32, 13.43, 44.36], [0.01, 12.02, 43.46], [2.32, 13.45, 41.46], [0.01, 12.04, 40.56], [0.01, 14.81, 38.54], [2.32, 13.43, 36.52], [0.01, 12.02, 35.62], [2.32, 13.45, 33.62], [0.01, 12.04, 32.72], [4.53, 14.85, 30.66], [2.04, 13.53, 28.61], [4.37, 12.09, 27.97], [0.01, 9.31, 49.02], [2.32, 7.89, 48.47], [2.32, 10.67, 46.35], [0.01, 9.28, 44.36], [2.32, 7.86, 43.46], [0.01, 9.3, 41.46], [2.32, 7.89, 40.56], [2.32, 10.66, 38.54], [0.01, 9.28, 36.52], [2.32, 7.86, 35.62], [0.01, 9.3, 33.62], [2.32, 7.89, 32.72], [2.38, 10.66, 30.69], [0.49, 9.25, 28.42], [2.83, 7.67, 27.9], [2.32, 5.16, 49.02], [0.01, 3.74, 48.47], [0.01, 6.52, 46.35], [2.32, 5.12, 44.36], [0.01, 3.71, 43.46], [2.32, 5.14, 41.46], [0.01, 3.73, 40.56], [0.01, 6.5, 38.54], [2.32, 5.12, 36.52], [0.01, 3.71, 35.62], [2.32, 5.14, 33.62], [0.01, 3.73, 32.72], [0.01, 6.48, 30.74], [2.12, 5.02, 28.74], [4.43, 3.6, 27.97]], "largest_force_eV_per_A": 0.069}, "run_times": ["structure search with the learned potential PET-MAD and D3 (204 atoms): 500 s on 16 vCPUs (AMD EPYC).", "r²SCAN+rVV10 potentials and edges of a bulk crystal in our DFT code, 2 runs (5 to 6 atoms): 6 s each on 16 vCPUs (AMD EPYC).", "HSE06 band edges of a bulk crystal in our DFT code, 2 runs (5 to 6 atoms): 12 to 16 s each on 16 vCPUs (AMD EPYC, Intel Xeon).", "r²SCAN+rVV10 relaxation of a slab in our DFT code (204 atoms): 3,732 s on 60 vCPUs (Intel Xeon).", "r²SCAN+rVV10 single point of a slab in our DFT code (204 atoms): 722 s on 60 vCPUs (Intel Xeon).", "r²SCAN+rVV10 relaxation of a slab in our DFT code, 2 runs (60 to 144 atoms): 52 to 512 s each on 16 vCPUs (AMD EPYC).", "r²SCAN+rVV10 single point of a slab in our DFT code, 2 runs (60 to 144 atoms): 56 to 243 s each on 16 vCPUs (AMD EPYC)."]}